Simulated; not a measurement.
{"series": "Ordered monolayers: R = 11-aminoundecyl; α-cristobalite SiO₂(101) with 4.9 single silanols per nm²; 2.45 molecules per nm²", "what_changes": "the head", "about": "These values are gathered from the members' own records, and the series may have further members that aren't given here. A pair of members is compared in the methods that have both. The methods disagree on it if two put it in opposite orders, each by more than any stated margin, and it's otherwise too close to tell if one is within that margin. Signs are counted likewise. A percentage is null where the mean size is within the margin. Agreement between methods doesn't show that they're right.", "quantities": [{"quantity": "the energy of the equation, per molecule, in eV", "methods_and_checks": ["Plane-wave PAW DFT in VASP 6.6.1, at 0 K with no vibrations. rev-vdW-DF2 relaxed the structures, and r²SCAN+rVV10, optB88-vdW and BEEF-vdW are single points on those. These calculations missed our marks against measured monolayers, as their changes of work function are off by 69 to 87%, mostly too negative, and their energies are unchecked. A second, harder search of 55 random layers found a packing over 0.1 eV lower for 3 of them, by up to 0.3 eV (16%). It moved their changes of work function, which depend strongly on the packing, by about 0.14 eV (12%) on average, and by up to 1.6 eV."], "members": [{"member": "O–H* + R–Si(OH)₃ → O–Si(OH)₂R* + H₂O", "rev-vdW-DF2": -1.66, "r²SCAN+rVV10": -1.65, "optB88-vdW": -2.13, "BEEF-vdW": -1.47}, {"member": "O–H* + R–SiMe₂(NMe₂) → O–SiMe₂R* + HNMe₂", "rev-vdW-DF2": -1.6, "r²SCAN+rVV10": -1.63, "optB88-vdW": -2.11, "BEEF-vdW": -1.61}], "agreement": {"margin": 0.1, "all methods": {"on_each_member's_sign": {"agree": 2, "disagree": 0}, "on_each_pair's_order": {"agree": 0, "disagree": 0, "too_close_to_tell": 1}}, "r²SCAN+rVV10 against rev-vdW-DF2": {"on_each_member's_sign": {"agree": 2, "disagree": 0}, "on_each_pair's_order": {"agree": 0, "disagree": 0, "too_close_to_tell": 1}, "mean_difference": -0.01, "mean_absolute_difference_as_percent_of_the_mean_size": 1.2, "mean_absolute_difference_in_changes_between_members_as_percent_of_their_mean_size": null}, "optB88-vdW against rev-vdW-DF2": {"on_each_member's_sign": {"agree": 2, "disagree": 0}, "on_each_pair's_order": {"agree": 0, "disagree": 0, "too_close_to_tell": 1}, "mean_difference": -0.49, "mean_absolute_difference_as_percent_of_the_mean_size": 30.1, "mean_absolute_difference_in_changes_between_members_as_percent_of_their_mean_size": null}, "BEEF-vdW against rev-vdW-DF2": {"on_each_member's_sign": {"agree": 2, "disagree": 0}, "on_each_pair's_order": {"agree": 0, "disagree": 0, "too_close_to_tell": 1}, "mean_difference": 0.09, "mean_absolute_difference_as_percent_of_the_mean_size": 6.1, "mean_absolute_difference_in_changes_between_members_as_percent_of_their_mean_size": null}}}, {"quantity": "the change of work function, in eV", "methods_and_checks": ["Plane-wave PAW DFT in VASP 6.6.1, at 0 K with no vibrations. rev-vdW-DF2 relaxed the structures, and r²SCAN+rVV10, optB88-vdW and BEEF-vdW are single points on those. These calculations missed our marks against measured monolayers, as their changes of work function are off by 69 to 87%, mostly too negative, and their energies are unchecked. A second, harder search of 55 random layers found a packing over 0.1 eV lower for 3 of them, by up to 0.3 eV (16%). It moved their changes of work function, which depend strongly on the packing, by about 0.14 eV (12%) on average, and by up to 1.6 eV."], "members": [{"member": "O–H* + R–Si(OH)₃ → O–Si(OH)₂R* + H₂O", "rev-vdW-DF2": 0.61, "r²SCAN+rVV10": 0.63, "optB88-vdW": 0.61, "BEEF-vdW": 0.6}, {"member": "O–H* + R–SiMe₂(NMe₂) → O–SiMe₂R* + HNMe₂", "rev-vdW-DF2": -1.52, "r²SCAN+rVV10": -1.52, "optB88-vdW": -1.52, "BEEF-vdW": -1.49}], "agreement": {"margin": 0.3, "all methods": {"on_each_member's_sign": {"agree": 2, "disagree": 0}, "on_each_pair's_order": {"agree": 1, "disagree": 0}}, "r²SCAN+rVV10 against rev-vdW-DF2": {"on_each_member's_sign": {"agree": 2, "disagree": 0}, "on_each_pair's_order": {"agree": 1, "disagree": 0}, "mean_difference": 0.01, "mean_absolute_difference_as_percent_of_the_mean_size": 0.9, "mean_absolute_difference_in_changes_between_members_as_percent_of_their_mean_size": 0.9}, "optB88-vdW against rev-vdW-DF2": {"on_each_member's_sign": {"agree": 2, "disagree": 0}, "on_each_pair's_order": {"agree": 1, "disagree": 0}, "mean_difference": 0.0, "mean_absolute_difference_as_percent_of_the_mean_size": 0.0, "mean_absolute_difference_in_changes_between_members_as_percent_of_their_mean_size": 0.0}, "BEEF-vdW against rev-vdW-DF2": {"on_each_member's_sign": {"agree": 2, "disagree": 0}, "on_each_pair's_order": {"agree": 1, "disagree": 0}, "mean_difference": 0.01, "mean_absolute_difference_as_percent_of_the_mean_size": 1.9, "mean_absolute_difference_in_changes_between_members_as_percent_of_their_mean_size": 1.9}}}]}